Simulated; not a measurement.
{"series": "The midpoint of the slip by 1/3[1 -1 0 0] on (0 0 0 1) in hcp Ru(1−x)Re(x)", "what_changes": "the composition", "about": "These values are gathered from the members' own records, and the series may have further members that aren't given here. A pair of members is compared in the methods that have both. The methods disagree on it if two put it in opposite orders, each by more than any stated margin, and it's otherwise too close to tell if one is within that margin. Signs are counted likewise. A percentage is null where the mean size is within the margin. Agreement between methods doesn't show that they're right.", "quantities": [{"quantity": "the fault's energy, in mJ/m²", "methods_and_checks": ["r²SCAN relaxed a member in the DFT code, with plane waves and PAW, and any other functional is a single point on that structure, scaled to its own volume but for HSE06 and TASK. The energy of slip hasn't been checked against measurements."], "members": [{"member": "x = 0", "r2SCAN": 975.0, "PBEsol": 999.0, "RPBE": 872.0}, {"member": "x = 0.25", "note": "Its 3 quasirandom cells span 6.3 mJ/m².", "r2SCAN": 982.0, "PBEsol": 1009.0, "RPBE": 892.0}, {"member": "x = 0.5", "note": "Its 3 quasirandom cells span 5.8 mJ/m².", "r2SCAN": 921.0, "PBEsol": 952.0, "RPBE": 850.0}], "agreement": {"margin": 3.0, "all methods": {"on_each_member's_sign": {"agree": 3, "disagree": 0}, "on_each_pair's_order": {"agree": 3, "disagree": 0}}, "PBEsol against r2SCAN": {"on_each_member's_sign": {"agree": 3, "disagree": 0}, "on_each_pair's_order": {"agree": 3, "disagree": 0}, "mean_difference": 27.3, "mean_absolute_difference_as_percent_of_the_mean_size": 2.8, "mean_absolute_difference_in_changes_between_members_as_percent_of_their_mean_size": 11.5}, "RPBE against r2SCAN": {"on_each_member's_sign": {"agree": 3, "disagree": 0}, "on_each_pair's_order": {"agree": 3, "disagree": 0}, "mean_difference": -88.0, "mean_absolute_difference_as_percent_of_the_mean_size": 9.2, "mean_absolute_difference_in_changes_between_members_as_percent_of_their_mean_size": 52.5}}}]}